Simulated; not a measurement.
{"formula": "YMg5Ag", "space_group": "Cmcm", "property": "orbital make-up of the electronic states", "method": {"name": "r²SCAN, with Löwdin's projections of the states", "program": "our DFT code", "known_error": "In our tests on 61 crystals, our DFT code and VASP agreed within 0.05 eV on a centre and 1 point on a share nine times in ten, but another choice of orbitals often changes a share by 10 to 60% of itself, and typically moves a centre by 0.1 eV, or by 0.3 for an early metal's d and 0.7 for a metal's p."}, "notes": ["Our DFT code projects the states on free atoms' orbitals, made orthogonal by Löwdin's method, and our own script averages over energy, so counts and shares are approximate.", "A shell's centre is the mean energy of the middle 80% of its filled states, over all its element's atoms, and its marks are the means around their 10% and 90% points. Its count includes its share of the bonds, so a formally empty shell has one too.", "Energies are from the Fermi level, and states are counted down to −12 eV, or −17 for Y 4d. A shell may have gaps between its marks, so its centre is a mean and needn't be a level. Weight in a distant band can pull a mark far out, and the centre too.", "Densities of states are of both spins, and are converged to about 5%, except beside narrow peaks and in dips. Those at the Fermi level are averaged over about 0.1 eV, so beside a steep edge they take in its tail.", "The d shell of Y is wide enough to take in part of the neighbours' states, so its weight in the filled states and at the Fermi level can be too high."], "caution": "Some of these results are doubtful; see the notes after them.", "values": {"filled_shells": {"Y 4d": {"electrons_per_atom": 2.7, "centre_eV": -1.48, "lower_mark_eV": -4.4, "upper_mark_eV": -0.2}, "Ag 4d": {"electrons_per_atom": 9.8, "centre_eV": -5.53, "lower_mark_eV": -5.7, "upper_mark_eV": -5.2}}, "states_at_the_fermi_level_per_eV_per_atom": 0.4, "mean_states_per_eV_per_atom_in_ranges_from_the_fermi_level": {"−1.5 to 0 eV": 0.47, "−0.3 to 0 eV": 0.42, "0 to 0.3 eV": 0.43, "0 to 1.5 eV": 0.51}, "shares_at_the_fermi_level_percent": {"Y 4d": 37, "Ag 4d": 1, "the rest": 62}, "states_at_the_fermi_level_per_eV_per_atom_of_its_element": {"Y 4d": 1.04, "Ag 4d": 0.033}}, "structure": {"cell": {"a": 4.676, "b": 10.315, "c": 13.238}, "sites": [["Y", "4c", 0, 0.13, 0.25], ["Mg", "4a", 0, 0, 0], ["Mg", "8f", 0, 0.2898, 0.5707], ["Mg", "8f", 0, 0.4221, 0.1368], ["Ag", "4c", 0, 0.8405, 0.25]], "relaxed_in": "r²SCAN", "starting_structure": "a guess, made by putting other elements into another crystal's structure, and relaxing or resizing it with learned potentials"}, "ground_state": {"method": "r²SCAN", "program": "our DFT code", "energy_above_hull_meV_per_atom": 1, "magnetic_order": "none"}, "notes_on_the_results": {"notes": ["Within 1.5 eV of the Fermi level the density of states, per eV and atom and averaged over about 0.1 eV, is highest (0.58) at the upper end of that range. Within 1.5 eV of the Fermi level it is lowest (0.39) at the lower end of that range.", "The rest of the states lies in shells that aren't named, such as most elements' outer s, or in no orbital, as between the atoms. At the Fermi level it is so large that the named shells are a poor description. Most metals' empty p shells aren't projected on, so their neighbours' counts and shares take in part of that weight."]}, "run_times": {"this_property": ["Our DFT code, r²SCAN single point with density of states (14 atoms, 192 k-points, 1,280-point k-mesh for the density of states): 25 s on 16 vCPUs (AMD EPYC)."]}}